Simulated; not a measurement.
{"series": "Local modes of B_Hf in monoclinic HfO₂, by charge", "what_changes": "the charge", "about": "These values are gathered from the members' own records, and the series may have further members that aren't given here. A pair of members is compared in the methods that have both. The methods disagree on it if two put it in opposite orders, each by more than any stated margin, and it's otherwise too close to tell if one is within that margin. Signs are counted likewise. A percentage is null where the mean size is within the margin. Agreement between methods doesn't show that they're right.", "quantities": [{"quantity": "the harmonic wavenumber of the highest local vibrational mode of the defect's light atoms and their neighbours, in cm⁻¹", "methods_and_checks": ["Plane-wave PAW DFT in VASP, by finite displacements, in cells of 64 to 224 sites. Each method relaxes the defect itself, on one fixed lattice. A mode counts as local only outside the host's phonon bands, so a defect with none may still vibrate faster than one whose mode lies in a gap between them. Another method's value is for the mode that is highest in r²SCAN, though it may not be that method's own highest. It's r²SCAN's value times their ratio, which may be from a smaller cell or fewer k-points. A small v is a vacancy. For modes of heavier atoms, r²SCAN passed a check against 45 measured lines in semiconductors, with none in an oxide. It found no mode for one. Its harmonic values of the rest were 2.0% off on average and 9% at worst, and its changes between defects in one host were 8% off, with the right sign in 269 of the 270 that were over 3%. HSE06 was about 2% off, and PBEsol and RPBE 3 to 4% too low."], "members": [{"member": "-1", "note": "In r²SCAN it lies 57% above the host's phonon bands. The light atom with the largest share is B (74%), which is nearest to O at 1.36 Å and O at 1.38 Å.", "r²SCAN": 1289.0, "HSE06": 1312.0, "PBEsol": 1274.0, "RPBE": 1278.0}, {"member": "0", "note": "In r²SCAN it lies 57% above the host's phonon bands. The light atom with the largest share is B (74%), which is nearest to O at 1.36 Å and O at 1.38 Å.", "r²SCAN": 1288.0, "HSE06": 1311.0}], "agreement": {"margin": 10.0, "all methods": {"on_each_member's_sign": {"agree": 2, "disagree": 0}, "on_each_pair's_order": {"agree": 0, "disagree": 0, "too_close_to_tell": 1}}, "HSE06 against r²SCAN": {"on_each_member's_sign": {"agree": 2, "disagree": 0}, "on_each_pair's_order": {"agree": 0, "disagree": 0, "too_close_to_tell": 1}, "mean_difference": 23.0, "mean_absolute_difference_as_percent_of_the_mean_size": 1.8, "mean_absolute_difference_in_changes_between_members_as_percent_of_their_mean_size": null}}}]}